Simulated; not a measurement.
{"formula": "HfNbRh6", "space_group": "P4/mmm", "property": "orbital make-up of the electronic states", "method": {"name": "r²SCAN, with Löwdin's projections of the states", "program": "our DFT code", "known_error": "In our tests on 61 crystals, our DFT code and VASP agreed within 0.05 eV on a centre and 1 point on a share nine times in ten, but another choice of orbitals often changes a share by 10 to 60% of itself, and typically moves a centre by 0.1 eV, or by 0.3 for an early metal's d and 0.7 for a metal's p."}, "notes": ["Our DFT code projects the states on free atoms' orbitals, made orthogonal by Löwdin's method, and our own script averages over energy, so counts and shares are approximate.", "A shell's centre is the mean energy of the middle 80% of its filled states, over all its element's atoms, and its marks are the means around their 10% and 90% points. Its count includes its share of the bonds, so a formally empty shell has one too.", "Energies are from the Fermi level, and states are counted down to −12 eV, or −17 for Hf 5d and Nb 4d. A shell may have gaps between its marks, so its centre is a mean and needn't be a level. Weight in a distant band can pull a mark far out, and the centre too.", "Densities of states are of both spins, and are converged to about 5%, except beside narrow peaks and in dips. Those at the Fermi level are averaged over about 0.1 eV, so beside a steep edge they take in its tail.", "The rest of the states lies in shells that aren't named, such as most elements' outer s, or in no orbital, as between the atoms. Most metals' empty p shells aren't projected on, so their neighbours' counts and shares take in part of that weight.", "These states are calculated without spin–orbit coupling, which would split Hf 5d."], "structure": {"cell": {"a": 5.505, "c": 3.885}, "sites": [["Hf", "1a", 0, 0, 0], ["Nb", "1c", 0.5, 0.5, 0], ["Rh", "2f", 0, 0.5, 0], ["Rh", "4k", 0.2541, 0.2541, 0.5]], "relaxed_in": "r²SCAN", "starting_structure": "a guess, made by putting other elements into another crystal's structure, and relaxing or resizing it with learned potentials"}, "values": {"filled_shells": {"Hf 5d": {"electrons_per_atom": 2.9, "centre_eV": -3.01, "lower_mark_eV": -5.1, "upper_mark_eV": -0.7}, "Nb 4d": {"electrons_per_atom": 4.0, "centre_eV": -3.09, "lower_mark_eV": -5.2, "upper_mark_eV": -0.7}, "Rh 4d": {"electrons_per_atom": 8.2, "centre_eV": -2.82, "lower_mark_eV": -4.9, "upper_mark_eV": -0.8}}, "states_at_the_fermi_level_per_eV_per_atom": 0.55, "mean_states_per_eV_per_atom_in_ranges_from_the_fermi_level": {"−1.5 to 0 eV": 1.17, "−0.3 to 0 eV": 0.68, "0 to 0.3 eV": 0.57, "0 to 1.5 eV": 0.44}, "shares_at_the_fermi_level_percent": {"Rh 4d": 71, "Nb 4d": 8, "Hf 5d": 7, "the rest": 14}, "states_at_the_fermi_level_per_eV_per_atom_of_its_element": {"Hf 5d": 0.29, "Nb 4d": 0.35, "Rh 4d": 0.53}}, "ground_state": {"method": "r²SCAN", "program": "our DFT code", "energy_above_hull_meV_per_atom": 0, "magnetic_order": "none"}, "notes_on_the_results": {"notes": ["Within 1.5 eV of the Fermi level the density of states, per eV and atom and averaged over about 0.1 eV, is highest (1.80) at −1.35 eV. Within 1.5 eV of the Fermi level it is lowest (0.11) at +1.20 eV."]}, "run_times": {"this_property": ["Our DFT code, r²SCAN single point with density of states (8 atoms, 441 k-points, 2,448-point k-mesh for the density of states): 16 s on 16 vCPUs (AMD EPYC)."]}}